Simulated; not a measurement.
{"series": "Diffusion of Ta in place of Al, with one Al vacancy, along grain boundaries of IrAl (CsCl type)", "what_changes": "the boundary", "about": "These values are gathered from the members' own records, and the series may have further members that aren't given here. A pair of members is compared in the methods that have both. The methods disagree on it if two put it in opposite orders, each by more than any stated margin, and it's otherwise too close to tell if one is within that margin. Signs are counted likewise. A percentage is null where the mean size is within the margin. Agreement between methods doesn't show that they're right.", "quantities": [{"quantity": "migration barrier in the easiest direction, in eV", "methods_and_checks": ["r²SCAN forms and saddles in the DFT code, from a learned potential's search, with the other methods as single points on those structures, scaled to their own lattices. They're at 0 K, with one defect in a small periodic cell. Each migration barrier counts from the lowest state in its own cell, so a boundary that binds the mover can have a higher one than the crystal and still carry more. A migration barrier leaves out the cost of forming the defect. Antisites weren't sought beside a guest, while one of the host's own defects stands for any small group that was found with that atom less or more. Too few measurements could be compared to pass or fail our migration barriers in conducting compounds. The mean error of r²SCAN was 1.56 eV for 3 loosely measured activation energies of guests in films of TiN (205% of their size, with all of ours too high). Such measurements disagree widely, and a film may have open gaps between its grains."], "members": [{"member": "Σ3 (112)[1-10] symmetric tilt boundary", "note": "For Ta in place of Al, with one Al vacancy, at the boundary: in this narrow cell it can travel through its periodic image, by a closed row of displaced atoms or by leaving a part of itself behind, which is no lone defect's route. Such forms, and the hops whose proposed paths do so, were set aside. ", "r²SCAN": 3.27, "PBEsol": 3.29, "RPBE": 2.96}, {"member": "Σ5 (310)[001] symmetric tilt boundary", "r²SCAN": 3.09, "PBEsol": 3.01, "RPBE": 2.77}, {"member": "Σ3 (111)[1-10] symmetric tilt boundary", "r²SCAN": 2.46, "PBEsol": 2.35, "RPBE": 2.14}], "agreement": {"margin": 0.05, "all methods": {"on_each_member's_sign": {"agree": 3, "disagree": 0}, "on_each_pair's_order": {"agree": 3, "disagree": 0}}, "PBEsol against r²SCAN": {"on_each_member's_sign": {"agree": 3, "disagree": 0}, "on_each_pair's_order": {"agree": 3, "disagree": 0}, "mean_difference": -0.0567, "mean_absolute_difference_as_percent_of_the_mean_size": 2.4, "mean_absolute_difference_in_changes_between_members_as_percent_of_their_mean_size": 16.0}, "RPBE against r²SCAN": {"on_each_member's_sign": {"agree": 3, "disagree": 0}, "on_each_pair's_order": {"agree": 3, "disagree": 0}, "mean_difference": -0.317, "mean_absolute_difference_as_percent_of_the_mean_size": 10.8}}}, {"quantity": "segregation energy of the lowest state, in eV (negative where it's bound)", "methods_and_checks": ["r²SCAN forms and saddles in the DFT code, from a learned potential's search, with the other methods as single points on those structures, scaled to their own lattices. They're at 0 K, with one defect in a small periodic cell. Each migration barrier counts from the lowest state in its own cell, so a boundary that binds the mover can have a higher one than the crystal and still carry more. A migration barrier leaves out the cost of forming the defect. Antisites weren't sought beside a guest, while one of the host's own defects stands for any small group that was found with that atom less or more. Too few measurements could be compared to pass or fail our migration barriers in conducting compounds. The mean error of r²SCAN was 1.56 eV for 3 loosely measured activation energies of guests in films of TiN (205% of their size, with all of ours too high). Such measurements disagree widely, and a film may have open gaps between its grains. "], "members": [{"member": "Σ3 (112)[1-10] symmetric tilt boundary", "note": "For Ta in place of Al, with one Al vacancy, at the boundary: in this narrow cell it can travel through its periodic image, by a closed row of displaced atoms or by leaving a part of itself behind, which is no lone defect's route. Such forms, and the hops whose proposed paths do so, were set aside. ", "r²SCAN": -0.43, "PBEsol": -0.46, "RPBE": -0.39}, {"member": "Σ5 (310)[001] symmetric tilt boundary"}, {"member": "Σ3 (111)[1-10] symmetric tilt boundary"}]}, {"quantity": "migration barrier in the easiest direction less the perfect crystal's, in eV", "methods_and_checks": ["r²SCAN forms and saddles in the DFT code, from a learned potential's search, with the other methods as single points on those structures, scaled to their own lattices. They're at 0 K, with one defect in a small periodic cell. Each migration barrier counts from the lowest state in its own cell, so a boundary that binds the mover can have a higher one than the crystal and still carry more. A migration barrier leaves out the cost of forming the defect. Antisites weren't sought beside a guest, while one of the host's own defects stands for any small group that was found with that atom less or more. Too few measurements could be compared to pass or fail our migration barriers in conducting compounds. The mean error of r²SCAN was 1.56 eV for 3 loosely measured activation energies of guests in films of TiN (205% of their size, with all of ours too high). Such measurements disagree widely, and a film may have open gaps between its grains."], "members": [{"member": "Σ3 (112)[1-10] symmetric tilt boundary", "note": "For Ta in place of Al, with one Al vacancy, at the boundary: in this narrow cell it can travel through its periodic image, by a closed row of displaced atoms or by leaving a part of itself behind, which is no lone defect's route. Such forms, and the hops whose proposed paths do so, were set aside. ", "r²SCAN": -1.11, "PBEsol": -0.93, "RPBE": -0.94}, {"member": "Σ5 (310)[001] symmetric tilt boundary", "r²SCAN": -1.29, "RPBE": -1.14}, {"member": "Σ3 (111)[1-10] symmetric tilt boundary", "r²SCAN": -1.92, "PBEsol": -1.87, "RPBE": -1.77}]}, {"quantity": "activation energy of that mover's dilute flux in the easiest direction less the perfect crystal's, in eV (with the segregation energy counted)", "methods_and_checks": ["r²SCAN forms and saddles in the DFT code, from a learned potential's search, with the other methods as single points on those structures, scaled to their own lattices. They're at 0 K, with one defect in a small periodic cell. Each migration barrier counts from the lowest state in its own cell, so a boundary that binds the mover can have a higher one than the crystal and still carry more. A migration barrier leaves out the cost of forming the defect. Antisites weren't sought beside a guest, while one of the host's own defects stands for any small group that was found with that atom less or more. Too few measurements could be compared to pass or fail our migration barriers in conducting compounds. The mean error of r²SCAN was 1.56 eV for 3 loosely measured activation energies of guests in films of TiN (205% of their size, with all of ours too high). Such measurements disagree widely, and a film may have open gaps between its grains. "], "members": [{"member": "Σ3 (112)[1-10] symmetric tilt boundary", "note": "For Ta in place of Al, with one Al vacancy, at the boundary: in this narrow cell it can travel through its periodic image, by a closed row of displaced atoms or by leaving a part of itself behind, which is no lone defect's route. Such forms, and the hops whose proposed paths do so, were set aside. ", "r²SCAN": -1.54, "PBEsol": -1.39, "RPBE": -1.33}, {"member": "Σ5 (310)[001] symmetric tilt boundary", "r²SCAN": -2.49, "PBEsol": -2.42, "RPBE": -2.17}, {"member": "Σ3 (111)[1-10] symmetric tilt boundary", "r²SCAN": -2.3, "PBEsol": -2.21, "RPBE": -2.09}], "agreement": {"margin": 0.05, "all methods": {"on_each_member's_sign": {"agree": 3, "disagree": 0}, "on_each_pair's_order": {"agree": 3, "disagree": 0}}, "PBEsol against r²SCAN": {"on_each_member's_sign": {"agree": 3, "disagree": 0}, "on_each_pair's_order": {"agree": 3, "disagree": 0}, "mean_difference": 0.103, "mean_absolute_difference_as_percent_of_the_mean_size": 4.9, "mean_absolute_difference_in_changes_between_members_as_percent_of_their_mean_size": 8.4}, "RPBE against r²SCAN": {"on_each_member's_sign": {"agree": 3, "disagree": 0}, "on_each_pair's_order": {"agree": 3, "disagree": 0}, "mean_difference": 0.247, "mean_absolute_difference_as_percent_of_the_mean_size": 11.7, "mean_absolute_difference_in_changes_between_members_as_percent_of_their_mean_size": 11.6}}}]}